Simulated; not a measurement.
{"formula": "CaNi2Al4", "space_group": "Pnma", "property": "plasma frequency and Fermi velocity", "method": {"name": "r²SCAN", "program": "The DFT code and BoltzTraP2 26.3.1", "known_error": "In our tests on 28 metals, its plasma frequencies missed the measured ones by 13% in the median and were mostly too high, most of all in the magnets Fe and FeSn, at 1.7 and 2.6 times the measured."}, "notes": ["BoltzTraP2 interpolated the bands from 1520 irreducible k-points. The sums over the Fermi surface are at 300 K, without spin–orbit coupling. The plasma frequency is Drude's, unscreened. All electrons are taken to have one mean free path λ, which isn't calculated. Correlations that make electrons heavier are left out."], "structure": {"cell": {"a": 16.73, "b": 4.13, "c": 6.415}, "sites": [["Ca", "4c", 0.1389, 0.25, 0.0218], ["Ni", "4c", 0.2176, 0.25, 0.5337], ["Ni", "4c", 0.4618, 0.25, 0.7496], ["Al", "4c", 0.0733, 0.25, 0.5015], ["Al", "4c", 0.3029, 0.25, 0.231], ["Al", "4c", 0.3128, 0.25, 0.831], ["Al", "4c", 0.4686, 0.25, 0.3344]], "relaxed_in": "r²SCAN", "starting_structure": "a guess, made by putting other elements into a known structure and scaling its cell"}, "values": {"plasma_frequency_eV": 4.17, "rms_fermi_velocity_1e5_m_per_s": 5.3, "resistivity_times_mean_free_path_1e-16_ohm_m2": 15.7, "lowest_plasma_frequency_eV": 2.24, "highest_plasma_frequency_eV": 5.92, "resistivity_times_mean_free_path_along_best_axis_1e-16_ohm_m2": 8.32, "resistivity_times_mean_free_path_along_worst_axis_1e-16_ohm_m2": 46.1}, "ground_state": {"method": "r²SCAN", "program": "dft", "energy_above_hull_meV_per_atom": 122, "magnetic_order": "none"}, "notes_on_the_results": {"notes": ["The plasma frequency is 5.92 eV along b, 3.50 along c and 2.24 along a, with a root mean square of 4.17. On their own k-mesh, these sums have 0.38 states per eV and atom at the Fermi level.", "The resistivity times λ is 8.32 × 10⁻¹⁶ Ω m² along b, 20.3 along c and 46.1 along a, with a harmonic mean of 15.7."]}, "run_times": {"this_property": ["r²SCAN single point with band energies, 11 runs (28 atoms, 100 k-points): from 24 s (bands at 240 k-points) to 3.3 min (bands at 320 k-points) on 16 vCPUs, summing to 12 min.", "BoltzTraP2, band interpolation and Boltzmann transport, 5 runs (28 atoms, 18 bands): from 3 s (42 irreducible k-points) to 13 s (1,520 irreducible k-points) on 4 vCPUs (Intel Xeon), summing to 31 s.", "Together these used 3.2 vCPU-hours."]}}